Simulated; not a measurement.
{"formula": "NaGd(SeO4)2", "space_group": "P-1", "property": "magnetic ground state among collinear orders", "method": {"name": "r²SCAN", "program": "dft", "known_error": "On compounds whose moments are Gd's in our tests, it told rightly whether a magnet has a net moment or is an antiferromagnet in 74 of 88, and gave a net moment to 14 of the 68 antiferromagnets. Its competing phases and elements may have used any of our builds. Put on one zero, their energies agreed within 0.13 meV per atom in nine of ten, but about one magnetic run in fifty ended in another state."}, "notes": ["The moments are spins alone, and a site's is that within a sphere whose radius is about 0.4 of its atom's shortest bond.", "This is the lowest state found from 16 collinear starts.", "The gap in r²SCAN is typically 20 to 30% too narrow, by our tests."], "caution": "Some of these results are doubtful; see the notes after them.", "values": {"magnetic_order": "ferromagnetic", "kind_of_order_is_decided_in_this_method": false, "net_moment_μB_per_formula_unit": 7.0, "magnetisation_T": 0.5, "site_moments_μB": {"Gd": 6.88}}, "structure": {"cell": {"a": 6.567, "b": 6.985, "c": 7.245, "alpha": 80.31, "beta": 83.49, "gamma": 89.48}, "sites": [["Na", "2i", 0.072, 0.1901, 0.2262], ["Gd", "2i", 0.3499, 0.6917, 0.3073], ["Se", "2i", 0.133, 0.3123, 0.7174], ["Se", "2i", 0.4301, 0.7834, 0.7907], ["O", "2i", 0.0085, 0.8549, 0.3452], ["O", "2i", 0.0362, 0.5135, 0.2706], ["O", "2i", 0.2469, 0.2382, 0.9043], ["O", "2i", 0.2841, 0.7852, 0.6206], ["O", "2i", 0.2787, 0.7895, 0.9865], ["O", "2i", 0.3288, 0.3851, 0.5537], ["O", "2i", 0.4115, 0.0292, 0.2595], ["O", "2i", 0.4291, 0.4112, 0.1838]], "relaxed_in": "r²SCAN", "starting_structure": "a guess, made by putting other elements into another crystal's structure, and relaxing or resizing it with learned potentials"}, "ground_state": {"method": "r²SCAN", "program": "dft", "energy_above_hull_meV_per_atom": 0}, "notes_on_the_results": {"notes": ["The lowest orders that were compared lie within 1 meV per magnetic atom of each other, so in this method the crystal would order only below about 10 K, if at all, unless other pairs of spins couple more strongly.", "The magnetic order is undecided, since the lowest states are too close to rank with confidence. One of them has opposed spins and no net moment, and the values are for another."]}}